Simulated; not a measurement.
{"series": "Core-level shifts of the host's atoms around native defects in fluorite CaF₂", "what_changes": "the defect, its site and its charge", "about": "These values are gathered from the members' own records, and the series may have further members that aren't given here. A pair of members is compared in the methods that have both. The methods disagree on it if two put it in opposite orders, each by more than any stated margin, and it's otherwise too close to tell if one is within that margin. Signs are counted likewise. A percentage is null where the mean size is within the margin. Agreement between methods doesn't show that they're right.", "quantities": [{"quantity": "the F 1s shift of any F that is bonded to H, or else of the defect's own F, or else of the one whose bonds it changes most, or if our count of bonds finds none, of the one within 5.5 Å that has the largest initial-state shift, against its own site in the perfect crystal (or, if it's on none, the mean of the sites), in eV", "methods_and_checks": ["Each is a ΔSCF shift in VASP, with a whole core hole, on r²SCAN's structure in a cell of 120 sites, and is positive for a higher binding energy. A small v is a vacancy. This method missed its lab check: r²SCAN's shifts of hosts' atoms were a mean 56% off those measured for the same bonds at surfaces, at interfaces and in films, mostly too large at charged defects and too small at neutral ones, and its shifts of guests were 89% off. That of Si–H in silicon had the wrong sign, and no metal's line was checked."], "members": [{"member": "F_i(-1)", "note": "The F is part of the defect itself, on no site of F's own or sharing one, and has 8 F at 2.50 to 2.51 Å and 6 Ca at 2.59 Å. A list of an atom's neighbours stops at twelve or fourteen, and may skip mere contacts, so more atoms can lie within its range of lengths.", "r²SCAN": -2.23, "HSE06": -2.29, "PBEsol": -2.13}, {"member": "v_Ca(-2)", "note": "The F is on or near a site of its own, 2.6 Å from the nearest part of the defect, and has 3 Ca at 2.25 Å.", "r²SCAN": -1.63, "HSE06": -1.65, "PBEsol": -1.56}, {"member": "v_Ca–v_F(-1)", "note": "The F is on or near a site of its own, 2.6 Å from the nearest part of the defect, and has 3 Ca at 2.24 to 2.25 Å.", "r²SCAN": -1.26, "HSE06": -1.28, "PBEsol": -1.2}, {"member": "v_F(+1)", "note": "The F is on or near a site of its own, 2.5 Å from the nearest part of the defect, and has 4 Ca at 2.30 to 2.50 Å. It was chosen for its initial-state shift.", "r²SCAN": 0.67, "HSE06": 0.69, "PBEsol": 0.63}, {"member": "v_F(-1)", "note": "The F is on or near a site of its own, 2.8 Å from the nearest part of the defect, and has 4 Ca at 2.30 to 2.39 Å. It was chosen for its initial-state shift. With the hole the far atoms feel only part of the charge that they do of a hole in the perfect crystal (75% in PBEsol). So some charge may have fallen towards that hole, or another final state may lie close by, and this shift is less sure.", "r²SCAN": -1.01, "HSE06": -1.06, "PBEsol": -0.94}, {"member": "v_F–v_F(0)", "note": "The F is on or near a site of its own, 2.6 Å from the nearest part of the defect, and has 4 Ca at 2.33 to 2.41 Å. It was chosen for its initial-state shift. With the hole the far atoms feel only part of the charge that they do of a hole in the perfect crystal (66% in r²SCAN, 67% in HSE06 and 67% in PBEsol). So some charge may have fallen towards that hole, or another final state may lie close by, and this shift is less sure.", "r²SCAN": -0.25, "HSE06": -0.25, "PBEsol": -0.24}], "agreement": {"margin": 0.1, "all methods": {"on_each_member's_sign": {"agree": 6, "disagree": 0}, "on_each_pair's_order": {"agree": 15, "disagree": 0}}, "HSE06 against r²SCAN": {"on_each_member's_sign": {"agree": 6, "disagree": 0}, "on_each_pair's_order": {"agree": 15, "disagree": 0}, "mean_difference": -0.0217, "mean_absolute_difference_as_percent_of_the_mean_size": 2.4, "mean_absolute_difference_in_changes_between_members_as_percent_of_their_mean_size": 2.9}, "PBEsol against r²SCAN": {"on_each_member's_sign": {"agree": 6, "disagree": 0}, "on_each_pair's_order": {"agree": 15, "disagree": 0}, "mean_difference": 0.045, "mean_absolute_difference_as_percent_of_the_mean_size": 5.0, "mean_absolute_difference_in_changes_between_members_as_percent_of_their_mean_size": 4.7}}}, {"quantity": "the Ca 2p shift of the defect's own Ca, or else of the one whose bonds it changes most, or if our count of bonds finds none, of the one within 5.5 Å that has the largest initial-state shift, against its own site in the perfect crystal (or, if it's on none, the mean of the sites), in eV", "methods_and_checks": ["Each is a ΔSCF shift in VASP, with a whole core hole, on r²SCAN's structure in a cell of 120 sites, and is positive for a higher binding energy. A small v is a vacancy. This method missed its lab check: r²SCAN's shifts of hosts' atoms were a mean 56% off those measured for the same bonds at surfaces, at interfaces and in films, mostly too large at charged defects and too small at neutral ones, and its shifts of guests were 89% off. That of Si–H in silicon had the wrong sign, and no metal's line was checked."], "members": [{"member": "F_i(-1)", "note": "The Ca is on or near a site of its own, 2.6 Å from the nearest part of the defect, and has 9 F at 2.34 to 2.59 Å. A list of an atom's neighbours stops at twelve or fourteen, and may skip mere contacts, so more atoms can lie within its range of lengths.", "r²SCAN": -0.44, "HSE06": -0.43, "PBEsol": -0.44}, {"member": "v_Ca(-2)", "note": "The Ca is on or near a site of its own, 3.8 Å from the nearest part of the defect, and has 8 F at 2.25 to 2.40 Å. It was chosen for its initial-state shift.", "r²SCAN": -1.08, "HSE06": -1.09, "PBEsol": -1.06}, {"member": "v_Ca–F_i(-1)", "note": "The Ca is on or near a site of its own, 3.7 Å from the nearest part of the defect, and has 8 F at 2.22 to 2.74 Å.", "r²SCAN": -0.44, "HSE06": -0.41, "PBEsol": -0.44}, {"member": "v_Ca–v_F(-1)", "note": "The Ca is on or near a site of its own, 2.5 Å from the nearest part of the defect, and has 7 F at 2.22 to 2.35 Å.", "r²SCAN": -0.46, "HSE06": -0.45, "PBEsol": -0.45}, {"member": "v_F(+1)", "note": "The Ca is on or near a site of its own, 2.5 Å from the nearest part of the defect, and has 7 F at 2.25 to 2.31 Å.", "r²SCAN": 0.42, "HSE06": 0.44, "PBEsol": 0.42}, {"member": "v_F–v_F(0)", "note": "The Ca is on or near a site of its own, 2.4 Å from the nearest part of the defect, and has 6 F at 2.34 to 2.35 Å. With the hole the lowest empty level lies only 0.12 eV in PBEsol above the highest filled one, at this k-point. So some charge may have fallen towards that hole, or another final state may lie close by, and this shift is less sure.", "r²SCAN": -1.7, "HSE06": -1.77, "PBEsol": -1.44}], "agreement": {"margin": 0.1, "all methods": {"on_each_member's_sign": {"agree": 6, "disagree": 0}, "on_each_pair's_order": {"agree": 12, "disagree": 0, "too_close_to_tell": 3}}, "HSE06 against r²SCAN": {"on_each_member's_sign": {"agree": 6, "disagree": 0}, "on_each_pair's_order": {"agree": 12, "disagree": 0, "too_close_to_tell": 3}, "mean_difference": -0.00167, "mean_absolute_difference_as_percent_of_the_mean_size": 3.3, "mean_absolute_difference_in_changes_between_members_as_percent_of_their_mean_size": 4.7}, "PBEsol against r²SCAN": {"on_each_member's_sign": {"agree": 6, "disagree": 0}, "on_each_pair's_order": {"agree": 12, "disagree": 0, "too_close_to_tell": 3}, "mean_difference": 0.0483, "mean_absolute_difference_as_percent_of_the_mean_size": 6.4, "mean_absolute_difference_in_changes_between_members_as_percent_of_their_mean_size": 10.9}}}]}